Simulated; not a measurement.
{"material": "Pnnm In₄Se₃(010) on F-43m BeTe(100)", "family": "junctions of semiconductors and insulators", "design": {"substrate": "BeTe", "film": "In4Se3", "fit": 1}, "method": "One abrupt interface between two stoichiometric slabs in vacuum, at 0 K, with the film strained to the substrate. Indices are on the axes of each space group's standard setting. Each crystal was relaxed beforehand in r²SCAN+rVV10 in VASP. The learned potential PET-MAD ranked its faces and endings, and with D3 chose the arrangement, and but for magnetic metals and some other magnets set the film's thinning and inner displacements and each slab's far face, which DFT holds as they are. r²SCAN+rVV10 in our DFT code (PAW, 480 eV, dipole correction) relaxed up to 6 Å on each side of the interface, and the same atoms of each slab alone, for up to three pairs of endings. The values are those of the pair with the highest work of separation less the cost of its two cuts, which is the potential's less what the bare slabs gain in DFT. Band edges are those of the unstrained bulk crystals in HSE06, plus any spin–orbit shift from r²SCAN in VASP, lined up by the atoms' potentials in each slab's middle, and followed to the interface along any field there.", "check_against_measurements": {"summary": "The valence offsets were compared with published measurements on 103 pairs, whatever face was measured, and the conduction offsets on 40, many of them derived from measured gaps. They were 0.91 and 0.93 eV off (root mean square). Half of the valence offsets were within 0.38 eV, but 19 missed by over 1 eV, and the worst by 3.9 eV. Sorted afterwards, those with a face that is said to be made neutral by a partly filled plane, or with a warning of a field, did no better than predicting no change, and those with a gap of over 6 eV were about 1.2 eV off. The work and the dipole are unchecked. About a fifth of the library was added after this comparison: most of its magnets, ordered alloys and semimetals, every crystal of over 24 atoms, and those with Pr, Nd or a noble gas.", "properties": {"valence offset": {"bar": "missed, with a mean error in a change of 0.92 eV, against a bar of 0.35 and 1.76 for predicting no change", "least_change_taken_as_resolved": "0.95 eV"}, "conduction offset": {"bar": "missed, with a mean error in a change of 0.70 eV, against a bar of 0.35 and 1.42 for predicting no change", "least_change_taken_as_resolved": "0.95 eV"}}}, "known_limit": "Our DFT code often warns that a k-mesh, which is shifted off Γ, lacks the crystal's symmetry. For 107 bulk crystals with that warning, the HSE06 gaps were within 0.1 eV of VASP's. Its effect on the slabs is untested.", "warnings": ["Only those faces of In₄Se₃ that have small cells were tried, so it may have one of lower energy.", "Nothing tests how far the two crystals would react in time, or whether this interface could be grown. Other faces, endings or oxygen contents can give very different values."], "caution": "Some of these results are doubtful; see the notes after them.", "substrate": {"formula": "BeTe", "space_group": "F-43m", "lattice_lengths_A": [5.645, 5.645, 5.645], "face": "(100)", "cells_in_the_ending": 2, "outer_planes_before_relaxing": "Be, Te₂ at 1.4 Å, Be₂ at 2.8 Å", "on_the_relaxed_bare_face": "each element's outermost atom lies at a depth of 0.0 Å for Te and 0.5 Å for Be", "hse06_gap_eV": 2.38, "r2scan_rvv10_gap_without_spin_orbit_coupling_eV": 2.3, "spin_orbit_coupling_included": true, "bare_ionisation_energy_eV": 5.84, "bare_electron_affinity_eV": 3.46}, "film": {"formula": "In4Se3", "space_group": "Pnnm", "lattice_lengths_A": [12.372, 15.444, 4.085], "face": "(010)", "cells_in_the_ending": 1, "outer_planes_before_relaxing": "InSe, In at 1.7 Å, Se at 2.6 Å", "on_the_relaxed_bare_face": "each element's outermost atom lies at a depth of 0.0 Å for Se and 0.3 Å for In", "note": "The lattice lengths are the unstrained crystal's, and the bare levels the strained film's.", "hse06_gap_eV": 0.62, "r2scan_rvv10_gap_without_spin_orbit_coupling_eV": 0.45, "spin_orbit_coupling_included": true, "bare_ionisation_energy_eV": 4.82, "bare_electron_affinity_eV": 4.2}, "fit": "2 cells of In₄Se₃(010) on 6 of BeTe(100), with [001] along [01-1], in 95.6 Å² and 168 atoms; the film is strained by −2.3% and −3.2% in the plane and +3.3% along its normal", "values": {"valence_offset_eV": -0.06, "conduction_offset_eV": -1.82, "work_of_separation_J_per_m2": 0.38, "shortest_distance_across_A": 2.4, "interface_dipole_eV": -1.08, "alignment": "between types I and II, as the two valence edges are nearly level"}, "standard_errors": {}, "definitions": {"valence_offset_eV": "The film's valence edge less the substrate's.", "conduction_offset_eV": "The film's conduction edge less the substrate's.", "work_of_separation_J_per_m2": "The energy to part the interface into two relaxed slabs, with the film still strained.", "shortest_distance_across_A": "The shortest distance between an atom of the substrate and one of the film.", "interface_dipole_eV": "How far joining raises the film's levels against the substrate's, from where a common vacuum level puts them."}, "search": ["the learned potential PET-MAD, with D3's dispersion, relaxed 32 placings of 2 pairs of endings, and has a work of separation of 0.38 J/m² for this one", "BeTe(100) is made neutral by a partly filled outer plane, and ends, before relaxing and in 2 cells of its face, in Be, Te₂ at 1.4 Å, Be₂ at 2.8 Å", "In₄Se₃ ends, before relaxing and in one cell of its face, in InSe, In at 1.7 Å, Se at 2.6 Å"], "other_endings": ["in the same DFT with BeTe ending in Te, Be₂ at 1.4 Å, Te₂ at 2.8 Å, which ranks 0.33 J/m² behind: valence offset +1.80 eV, conduction offset +0.04 eV, dipole +0.22 eV and work of separation 0.12 J/m², with a bare ionisation energy of 6.40 eV for BeTe and Se–Te nearest across (its joined cell's furthest atom, of Be, moved 0.55 Å)"], "bonding": "shortest distance across 2.40 Å (Se–Be, the film's atom first); contacts within 1.17 times their covalent radii and 0.7 Å of both atoms' shortest: Se–Be 2.1 per nm² at 2.40–2.41 Å, In–Be 2.1 per nm² at 2.67–2.68 Å, In–Te 2.1 per nm² at 3.24–3.27 Å", "structure": {"cell_A": [[0.0, 7.983, 0.0], [-11.975, -3.992, 0.0], [0.0, 0.0, 60.48]], "symbols": "Be Te Te Be Be Te Te Be Be Te Te Be Be Te Te Be Be Te Te Be Be Te Te Be Be Te Te Be Be Te Te Be Be Te Te Be Be Te Te Be Be Te Te Be Be Te Te Be Be Te Te Be Be Te Te Be Be Te Te Be Be Te Te Be Be Te Te Be Be Te Te Be Be Te Te Be Be Te Te Be Be Te Te Be In Se In Se In In Se Se In In Se In Se In In Se In Se In In Se Se In In Se In Se In In Se In Se In In Se Se In In Se In Se In In Se In Se In In Se Se In In Se In Se In In Se In Se In In Se Se In In Se In Se In In Se In Se In In Se Se In In Se In Se In", "substrate_atoms": 84, "positions_from_the_learned_potential_A": [[-9.9, -2.0, 7.72], [-9.97, 3.79, 7.47], [-5.99, 4.19, 7.47], [-11.97, -3.98, 8.94], [-7.98, 3.98, 8.94], [-8.0, -1.99, 10.38], [-7.97, 2.0, 10.39], [-9.98, -2.0, 11.79], [-9.98, 2.0, 11.79], [-9.98, 3.99, 13.2], [-5.99, 3.99, 13.2], [-7.98, 0.0, 14.61], [-7.98, 3.99, 14.61], [-7.98, -2.0, 16.03], [-7.98, 2.0, 16.03], [-9.98, -2.0, 17.44], [-9.98, 2.0, 17.44], [-9.98, 3.99, 18.85], [-5.99, 3.99, 18.85], [-7.98, 0.01, 20.25], [-7.99, 4.01, 20.24], [-7.96, -1.99, 21.63], [-7.98, 2.02, 21.62], [-6.1, 2.04, 23.16], [-9.97, 2.0, 22.97], [-10.16, 4.0, 24.36], [-5.88, 4.03, 24.59], [-8.04, 4.01, 25.29], [-1.92, 5.99, 7.72], [-1.99, 3.79, 7.47], [-9.98, 0.2, 7.47], [-3.99, 4.0, 8.94], [-11.97, -0.01, 8.94], [-0.01, 5.99, 10.38], [-11.96, -2.0, 10.39], [-2.0, 5.99, 11.79], [-2.0, 2.0, 11.79], [-2.0, 3.99, 13.2], [-9.98, 0.0, 13.2], [0.0, 0.0, 14.61], [0.0, 3.99, 14.61], [-11.97, 2.0, 16.03], [-0.0, 2.0, 16.03], [-2.0, 5.99, 17.44], [-2.0, 2.0, 17.44], [-2.0, 3.99, 18.85], [-9.98, 0.0, 18.85], [-11.97, -3.99, 20.26], [-11.97, 0.01, 20.25], [-0.03, 5.98, 21.64], [-0.01, 2.02, 21.63], [-9.96, -1.98, 22.97], [-1.89, 2.03, 23.18], [-2.14, 4.02, 24.55], [-9.93, 0.01, 24.44], [-0.06, 3.99, 25.56], [-5.91, 2.0, 7.72], [-5.98, -0.2, 7.47], [-1.99, 0.2, 7.47], [-7.98, 0.01, 8.94], [-3.99, -0.01, 8.94], [-4.01, 2.0, 10.38], [-3.98, 5.99, 10.39], [-5.99, 2.0, 11.79], [-5.99, 5.99, 11.79], [-5.99, 0.0, 13.2], [-2.0, 0.0, 13.2], [-3.99, 3.99, 14.61], [-3.99, 0.0, 14.61], [-3.99, 2.0, 16.03], [-3.99, 5.99, 16.03], [-5.99, 2.0, 17.44], [-5.99, 5.99, 17.44], [-5.99, 0.0, 18.85], [-2.0, 0.0, 18.85], [-4.0, 4.03, 20.27], [-4.0, -0.03, 20.25], [-3.99, 1.96, 21.71], [-4.0, 5.99, 21.7], [-1.98, 6.0, 23.15], [-6.03, -1.96, 23.15], [-6.14, 0.04, 24.6], [-1.9, 0.03, 24.59], [-4.01, 0.51, 23.89], [-2.78, 0.03, 52.69], [-5.65, 0.02, 53.01], [-5.89, 6.01, 51.34], [-3.3, 6.02, 50.35], [-7.18, -1.98, 48.89], [-3.34, 0.03, 48.51], [-11.8, -1.97, 48.37], [-5.83, 0.02, 47.61], [-9.44, -1.97, 47.28], [-1.02, 4.02, 47.01], [-9.23, 0.03, 45.49], [-6.22, -2.04, 45.16], [-3.32, 6.02, 45.07], [-11.76, 0.05, 44.54], [-3.21, 0.04, 43.35], [-11.66, -1.95, 42.82], [-8.77, -1.86, 42.73], [-5.74, 0.06, 42.4], [-1.78, 0.03, 40.98], [-5.58, 6.04, 40.61], [-9.14, 0.02, 40.29], [-3.15, 6.02, 39.62], [-11.56, 0.06, 39.3], [-7.77, -1.99, 38.93], [-11.73, -1.93, 37.52], [-2.78, 0.15, 37.18], [-5.68, 0.05, 37.09], [-9.2, -1.96, 36.56], [-5.78, 6.04, 35.37], [-9.31, 0.04, 34.84], [-0.23, 3.94, 34.75], [-3.25, 6.02, 34.42], [-7.02, -1.97, 32.89], [-3.48, 0.03, 32.66], [-11.72, -2.0, 32.3], [-5.8, 0.03, 31.54], [-9.25, -1.99, 31.23], [-1.15, 4.01, 31.16], [-9.09, 0.03, 29.38], [-11.72, 0.02, 28.83], [-11.68, -1.86, 27.0], [-8.85, -1.98, 26.82], [-2.78, 4.02, 52.69], [-5.65, 4.01, 53.01], [-5.89, 2.02, 51.34], [-3.3, 2.02, 50.35], [-7.18, 2.01, 48.89], [-3.34, 4.02, 48.51], [-11.8, 2.02, 48.37], [-5.83, 4.01, 47.61], [-9.44, 2.02, 47.28], [-1.02, 0.03, 47.01], [-9.23, 4.02, 45.49], [-6.22, 1.95, 45.16], [-3.32, 2.03, 45.07], [-11.76, 4.04, 44.54], [-3.21, 4.03, 43.35], [-11.66, 2.04, 42.82], [-8.77, 2.13, 42.73], [-5.74, 4.05, 42.4], [-1.78, 4.02, 40.98], [-5.58, 2.05, 40.61], [-9.14, 4.02, 40.29], [-3.15, 2.03, 39.62], [-11.56, 4.06, 39.3], [-7.77, 2.0, 38.93], [-11.73, 2.06, 37.52], [-2.78, 4.14, 37.18], [-5.68, 4.04, 37.09], [-9.2, 2.04, 36.56], [-5.78, 2.05, 35.37], [-9.31, 4.03, 34.84], [-0.23, -0.05, 34.75], [-3.25, 2.03, 34.42], [-7.02, 2.03, 32.89], [-3.47, 4.02, 32.66], [-11.71, 2.04, 32.3], [-5.79, 4.02, 31.53], [-9.25, 2.05, 31.23], [-1.18, 0.02, 31.12], [-9.37, 4.02, 29.39], [-0.03, 0.01, 28.6], [-11.68, 1.89, 27.0], [-8.84, 2.0, 26.81]], "relaxed_positions_A": [[-9.9, -2.0, 7.72], [-9.97, 3.79, 7.47], [-5.99, 4.19, 7.47], [-11.97, -3.98, 8.94], [-7.98, 3.98, 8.94], [-8.0, -1.99, 10.38], [-7.97, 2.0, 10.39], [-9.98, -2.0, 11.79], [-9.98, 2.0, 11.79], [-9.98, 3.99, 13.2], [-5.99, 3.99, 13.2], [-7.98, 0.0, 14.61], [-7.98, 3.99, 14.61], [-7.98, -2.0, 16.03], [-7.98, 2.0, 16.03], [-9.98, -2.0, 17.44], [-9.98, 2.0, 17.44], [-9.98, 3.99, 18.85], [-5.99, 3.99, 18.85], [-7.98, 0.0, 20.24], [-7.99, 4.01, 20.24], [-7.95, -1.98, 21.64], [-7.98, 2.01, 21.63], [-6.1, 2.03, 23.16], [-9.97, 2.0, 22.98], [-10.16, 4.0, 24.39], [-5.86, 4.02, 24.58], [-8.02, 4.01, 25.25], [-1.92, 5.99, 7.72], [-1.99, 3.79, 7.47], [-9.98, 0.2, 7.47], [-3.99, 4.0, 8.94], [-11.97, -0.01, 8.94], [-0.01, 5.99, 10.38], [-11.96, -2.0, 10.39], [-2.0, 5.99, 11.79], [-2.0, 2.0, 11.79], [-2.0, 3.99, 13.2], [-9.98, 0.0, 13.2], [0.0, 0.0, 14.61], [0.0, 3.99, 14.61], [-11.97, 2.0, 16.03], [0.0, 2.0, 16.03], [-2.0, 5.99, 17.44], [-2.0, 2.0, 17.44], [-2.0, 3.99, 18.85], [-9.98, 0.0, 18.85], [-11.97, -3.99, 20.26], [-11.97, 0.01, 20.24], [-0.02, 5.98, 21.66], [-0.0, 2.02, 21.64], [-9.95, -1.98, 22.98], [-1.9, 2.02, 23.18], [-2.14, 4.01, 24.55], [-9.93, 0.01, 24.46], [-0.07, 4.0, 25.57], [-5.91, 2.0, 7.72], [-5.98, -0.2, 7.47], [-1.99, 0.2, 7.47], [-7.98, 0.01, 8.94], [-3.99, -0.01, 8.94], [-4.01, 2.0, 10.38], [-3.98, 5.99, 10.39], [-5.99, 2.0, 11.79], [-5.99, 5.99, 11.79], [-5.99, 0.0, 13.2], [-2.0, 0.0, 13.2], [-3.99, 3.99, 14.61], [-3.99, 0.0, 14.61], [-3.99, 2.0, 16.03], [-3.99, 5.99, 16.03], [-5.99, 2.0, 17.44], [-5.99, 5.99, 17.44], [-5.99, 0.0, 18.85], [-2.0, 0.0, 18.85], [-4.0, 4.04, 20.26], [-3.99, -0.03, 20.26], [-4.0, 1.97, 21.71], [-3.99, 5.99, 21.7], [-1.98, 6.0, 23.15], [-6.01, -1.97, 23.13], [-6.15, 0.03, 24.61], [-1.91, 0.02, 24.61], [-4.02, 0.53, 23.95], [-2.81, 0.02, 52.71], [-5.68, 0.02, 53.03], [-5.92, 6.0, 51.36], [-3.33, 6.01, 50.37], [-7.21, -1.98, 48.91], [-3.37, 0.02, 48.53], [-11.83, -1.97, 48.39], [-5.86, 0.01, 47.63], [-9.47, -1.97, 47.3], [-1.05, 4.01, 47.03], [-9.26, 0.02, 45.51], [-6.25, -2.04, 45.18], [-3.35, 6.02, 45.09], [-11.79, 0.04, 44.56], [-3.24, 0.03, 43.37], [-11.69, -1.95, 42.84], [-8.8, -1.86, 42.75], [-5.77, 0.05, 42.42], [-1.81, 0.02, 41.0], [-5.61, 6.04, 40.63], [-9.17, 0.02, 40.31], [-3.18, 6.01, 39.64], [-11.59, 0.06, 39.32], [-7.8, -2.0, 38.95], [-11.76, -1.94, 37.54], [-2.82, 0.14, 37.2], [-5.71, 0.05, 37.11], [-9.23, -1.96, 36.58], [-5.81, 6.03, 35.39], [-9.34, 0.03, 34.86], [-0.26, 3.94, 34.77], [-3.28, 6.01, 34.44], [-7.01, -1.97, 32.89], [-3.49, 0.03, 32.68], [-11.71, -2.01, 32.32], [-5.79, 0.03, 31.53], [-9.25, -2.01, 31.26], [-1.16, 4.01, 31.18], [-9.11, 0.02, 29.43], [-11.73, 0.02, 28.84], [-11.68, -1.86, 27.02], [-8.83, -1.97, 26.82], [-2.81, 4.02, 52.71], [-5.68, 4.01, 53.03], [-5.92, 2.01, 51.36], [-3.33, 2.02, 50.37], [-7.21, 2.01, 48.91], [-3.37, 4.02, 48.53], [-11.83, 2.02, 48.39], [-5.86, 4.0, 47.63], [-9.47, 2.02, 47.3], [-1.05, 0.02, 47.03], [-9.26, 4.01, 45.51], [-6.25, 1.95, 45.18], [-3.35, 2.02, 45.09], [-11.79, 4.03, 44.56], [-3.24, 4.02, 43.37], [-11.69, 2.04, 42.84], [-8.8, 2.13, 42.75], [-5.77, 4.04, 42.42], [-1.81, 4.01, 41.0], [-5.61, 2.05, 40.63], [-9.17, 4.01, 40.31], [-3.18, 2.02, 39.64], [-11.59, 4.05, 39.32], [-7.8, 1.99, 38.95], [-11.76, 2.06, 37.54], [-2.82, 4.13, 37.2], [-5.71, 4.04, 37.11], [-9.23, 2.03, 36.58], [-5.81, 2.04, 35.39], [-9.34, 4.03, 34.86], [-0.26, -0.05, 34.77], [-3.28, 2.02, 34.44], [-7.01, 2.03, 32.89], [-3.48, 4.02, 32.68], [-11.71, 2.04, 32.32], [-5.78, 4.02, 31.52], [-9.25, 2.06, 31.25], [-1.19, 0.01, 31.14], [-9.38, 4.02, 29.42], [-0.03, 0.01, 28.62], [-11.67, 1.9, 27.02], [-8.81, 1.97, 26.79]], "largest_force_eV_per_A": 0.036}, "notes_on_the_results": {"warnings": ["BeTe's bare levels, and so the dipole, are those of its partly filled plane, and may be far from a real surface's. So may the line-up, where the crystals hardly bond.", "The joined cell has rearranged, moving an atom of Be in BeTe by 2.0 Å, and another search could end elsewhere.", "Alone, the slab of BeTe has rearranged, moving an atom of Be by 1.9 Å. Its bare levels are that slab's, and the work is measured against it."]}, "run_times": ["structure search with the learned potential PET-MAD and D3 (168 atoms): 270 s on 16 vCPUs (Intel Xeon).", "r²SCAN+rVV10 potentials and edges of a bulk crystal in our DFT code, 2 runs (2 to 28 atoms): 4 to 11 s each on 16 vCPUs (AMD EPYC).", "HSE06 band edges of a bulk crystal in our DFT code (2 atoms): 6 s on 16 vCPUs (Intel Xeon).", "HSE06 band edges of a bulk crystal in our DFT code (28 atoms): 13 s on 60 vCPUs (AMD EPYC).", "r²SCAN+rVV10 relaxation of a slab in our DFT code, 5 runs (84 to 168 atoms): 74 to 1,394 s each on 16 vCPUs (Intel Xeon).", "r²SCAN+rVV10 single point of a slab in our DFT code, 5 runs (84 to 168 atoms): 52 to 461 s each on 16 vCPUs (Intel Xeon)."]}